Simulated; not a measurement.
{"film": "amorphous In–Ga oxide (In:Ga = 1:2)", "defect": "one added F", "series": "Added F atoms in amorphous In–Ga oxide (In:Ga = 1:2), from site to site", "method": "Plane-wave PAW DFT in our DFT code, at the one k-point (¼, ¼, ¼) and at the film's own fixed lattice. r²SCAN found the structures, with the middle of a smooth cutoff at 330 eV in the searches and then at 540 eV. HSE06, DD-PBE0 and HISS are single points at those structures, at 510 eV. DD-PBE0 has 1/ε∞ = 0.284 of exact exchange, by the film's calculated ε∞, and HISS is a double range-separated hybrid. An even number of electrons was relaxed without spin, and then tested for a lower magnetic state in r²SCAN, but not in the hybrids. \"HSE06, relaxed\" is no single point, but has each structure converged again in HSE06. At each charge DFT relaxed starting structures about the site. Where a first round of those gave a form of the wanted sort, with an even number of electrons, a learned potential proposed more. The lowest form of that sort was taken, which needn't be the lowest in the cell. Where hops were searched, it then settled, step by step, into any lower minimum that it reaches with its charge kept, either over less than 0.2 eV or, if that minimum is no hop away, by a way no higher than its lowest hop. The film wasn't annealed about it. Only the ion F⁻ was searched, between the film's atoms or in the place of an O that it pushes out. The first starts lay within about 3.5 Å of the chosen O, and were followed wherever they relaxed to. A hop moves the defect by over 1.5 Å, or changes which anions are bonded to each other. It keeps its charge all the way, and in r²SCAN has a barrier back of at least 0.15 eV. Ways on which the charge leaves for a band weren't aimed at, and don't count. A move of under 2.5 Å counts only if the ion both loses a metal and gains one. Changing places with an O was hardly searched. A hop may only cross the void that it's in, and leaving that can take several times as much, so the lowest doesn't show how mobile it is. A hop's barrier is r²SCAN's highest saddle over the start, with no zero-point energy or correction for images. Where it has several, those within 0.1 eV of that one were tested too, and some lower ones, as where its prefactor is large. Its rate adds the waiting time over any of them that lengthens the wait by a quarter or more in some method. An untested one may still be the slowest. A rate is along that one way, and counts no time in any minimum but the start. A hop's end may fall further. A single hop may be undone, so these aren't the activation energies of diffusion. Climbing-image nudged elastic bands (NEBs) ran towards the likeliest neighbouring minima. A saddle was sought at each hump, and any that converged was relaxed down both sides, until saddles, or NEBs with no hump, joined the two ends, or a few rounds had run. The lowest hops found are given, with each sort of end in turn. Rates are from harmonic transition-state theory with quantum modes and no thermal expansion, times Skodje and Truhlar's tunnelling factor for a parabolic barrier. A prefactor is one saddle's rate divided by exp(−barrier/kT), so it includes the zero-point energy, which the barrier leaves out. Every method's rate has r²SCAN's prefactor, in which any other mode within 15 cm⁻¹ of zero counts as 15. The modes are the whole cell's, at the lower cutoff. Structures and charges are r²SCAN's. A way that was still unjoined after a few rounds of NEBs was dropped, unless those put it under every joined hop, in which case more were run. In, Ga and Zn count as bonded to O, F or N within 2.65, 2.35 and 2.5 Å, and to Cl within 0.35 more. Two anions are bonded within 2.1 Å, or 2.3 with Cl. A metal's count of O leaves out an added O₂. Its bond to O is broken or made if it passes that length by 0.15 Å on both sides.", "film's_making": "The film is modelled by 8 cubic, periodic and stoichiometric cells of 180 atoms, with no surface and no hydrogen of their own. A learned potential cooled each from a melt, at 10 K/ps from 1,900 to 700 K, at no pressure. r²SCAN relaxed the cells to zero pressure, though a cube keeps a shear stress of about 1 GPa, and aged them: it put a vacancy (neutral, and +2) or a proton at each O, or a hydride beside each metal atom, relaxed, undid that and relaxed again, and kept any form that was over 0.04 eV lower with no O–O or metal–metal bond. A wider search can still find lower ones. A sputtered or ALD film isn't made so, and its structure may differ.", "known_errors": "At 14 sites of seven such defects in two compositions, r²SCAN's search was repeated with about twice the starts and paths. Two, of F and Cl in an O's place, found lower starts and hadn't ended. Of the others' 14 lowest barriers, eight stayed within 0.05 eV, and six fell, by 3 to 23%, so a lower hop is often missed. Converged again in cells four times as large, in r²SCAN at the lower cutoff, 13 barriers moved by 0.06 eV (root mean square; 4% of their mean), and one of them by about 20%. Another, which moves 26 atoms, didn't converge there. At the same structures, 94 r²SCAN barriers, none of them O₂'s, differed in VASP by 0.05 eV (root mean square; 4% of their mean), and the oxide ion's by 9%. Against the RPA at the same structures, 131 barriers of F, Cl, N₂ and the oxide ion differed by 8% in r²SCAN, 4% in HSE06, 5% in DD-PBE0 and 14% in HISS (root mean squares, over their mean of 1.3 eV). These defects' prefactors weren't tested, and nor was the harmonic approximation.", "lab_check": "We know of no measured barrier or rate that is surely this defect's, so these values are unchecked.", "cell": {"atoms": "In24 Ga48 O108", "side_Å": 13.02, "film's_density_g/cm³": 5.82}, "site": "cell 1, site 165, an O that was chosen at random, apart from its cell's others, though its defect then led to a lower form of the cell", "charges": [{"charge": "−1", "start": {"it_is": "a fluoride ion", "its_anions": [{"atom": "F", "its_metals_(and_how_many_O_each_has)": "Ga at 1.98 Å (4 O), In at 2.13 Å (5 O)", "Bader_charge_e": -0.8}]}, "search": "21 relaxations at neighbouring places, 14 NEBs and 15 saddles, some of which may be the same", "hops": [{"hop": "F moves to another place", "its_move_Å": 2.73, "its_metals": {"kept": "none", "lost": "InGa", "gained": "Ga2"}, "saddles_on_the_way": 1, "film's_change": {"furthest_move": "F by 2.73 Å", "move_over_0.5_Å": "1 F, 1 O and 1 Ga"}, "saddle": {"its_unstable_mode_moves_most": "F", "its_anions": [{"atom": "F", "its_metals_(and_how_many_O_each_has)": "Ga at 1.87 Å (4 O)", "Bader_charge_e": -0.8}], "atoms_within_3.5_Å_of_the_moving_F_xyz": "F 0.00 0.00 0.00; Ga 0.46 -1.60 -0.83; O 0.50 -2.11 1.08; O -1.04 2.04 -1.14; O -0.12 -0.88 -2.46; Ga 2.22 0.67 1.25; O 1.17 2.18 1.30; O 2.61 0.96 -0.71; In -2.70 1.04 -0.44; In 0.88 2.71 -0.69; Ga -0.73 1.03 -2.85; O 1.20 0.20 2.94; O 2.30 -2.13 -0.89; Ga -0.92 -2.58 2.10", "imaginary_wavenumber_cm⁻¹": 140}, "end": {"it_is": "a fluoride ion", "its_anions": [{"atom": "F", "its_metals_(and_how_many_O_each_has)": "Ga at 1.91 Å (4 O), Ga at 2.02 Å (5 O)", "Bader_charge_e": -0.79}]}, "end_over_the_start_eV": {"r²SCAN": 1.16, "HSE06": 1.14, "DD-PBE0": 1.12, "HISS": 1.09, "HSE06, relaxed": 1.15}, "barrier_eV": {"r²SCAN": 1.36, "HSE06": 1.35, "DD-PBE0": 1.34, "HISS": 1.35, "HSE06, relaxed": 1.36}, "barrier's_range_across_methods": {"eV": 0.02, "percent_of_their_mean": 1}, "zero-point_change_eV": 0.02, "rates": {"100 °C": {"prefactor_THz": 1.9, "log10_of_the_rate_per_second": {"r²SCAN": -6.0, "HSE06": -5.9, "DD-PBE0": -5.9, "HISS": -6.0, "HSE06, relaxed": -6.1}, "range_in_decades": 0.2}, "250 °C": {"prefactor_THz": 2.2, "log10_of_the_rate_per_second": {"r²SCAN": -0.7, "HSE06": -0.6, "DD-PBE0": -0.6, "HISS": -0.7, "HSE06, relaxed": -0.8}, "range_in_decades": 0.2}, "400 °C": {"prefactor_THz": 2.3, "log10_of_the_rate_per_second": {"r²SCAN": 2.2, "HSE06": 2.3, "DD-PBE0": 2.3, "HISS": 2.2, "HSE06, relaxed": 2.2}, "range_in_decades": 0.1}}}, {"hop": "F moves to another place", "its_move_Å": 3.93, "its_metals": {"kept": "none", "lost": "InGa", "gained": "In3"}, "saddles_on_the_way": 1, "film's_change": {"furthest_move": "F by 3.93 Å", "move_over_0.5_Å": "1 F and 1 O"}, "saddle": {"its_unstable_mode_moves_most": "F", "its_anions": [{"atom": "F", "its_metals_(and_how_many_O_each_has)": "In at 2.08 Å (4 O), In at 2.09 Å (5 O)", "Bader_charge_e": -0.79}], "atoms_within_3.5_Å_of_the_moving_F_xyz": "F 0.00 0.00 0.00; In -0.62 -1.61 -1.17; In 0.07 1.36 1.58; O 2.00 1.30 0.44; O 1.28 -1.01 -1.88; O -1.57 1.93 0.32; O -1.12 -2.10 0.80; Ga 2.36 0.05 -0.86; O -1.60 0.39 2.70; Ga -2.07 -1.37 2.19; Ga -3.13 1.04 0.41; O -1.68 -0.81 -2.84; O 1.78 -1.60 2.50", "imaginary_wavenumber_cm⁻¹": 84}, "end": {"it_is": "a fluoride ion", "its_anions": [{"atom": "F", "its_metals_(and_how_many_O_each_has)": "In at 2.18 Å (5 O), In at 2.35 Å (5 O), In at 2.60 Å (4 O)", "Bader_charge_e": -0.82}]}, "end_over_the_start_eV": {"r²SCAN": 1.0, "HSE06": 1.03, "DD-PBE0": 1.02, "HISS": 1.01, "HSE06, relaxed": 1.03}, "barrier_eV": {"r²SCAN": 1.41, "HSE06": 1.39, "DD-PBE0": 1.37, "HISS": 1.36, "HSE06, relaxed": 1.39}, "barrier's_range_across_methods": {"eV": 0.06, "percent_of_their_mean": 4}, "zero-point_change_eV": 0.05, "rates": {"100 °C": {"prefactor_THz": 0.064, "log10_of_the_rate_per_second": {"r²SCAN": -8.3, "HSE06": -7.9, "DD-PBE0": -7.7, "HISS": -7.5, "HSE06, relaxed": -8.0}, "range_in_decades": 0.8}, "250 °C": {"prefactor_THz": 0.077, "log10_of_the_rate_per_second": {"r²SCAN": -2.7, "HSE06": -2.5, "DD-PBE0": -2.3, "HISS": -2.2, "HSE06, relaxed": -2.5}, "range_in_decades": 0.6}, "400 °C": {"prefactor_THz": 0.083, "log10_of_the_rate_per_second": {"r²SCAN": 0.3, "HSE06": 0.5, "DD-PBE0": 0.7, "HISS": 0.8, "HSE06, relaxed": 0.5}, "range_in_decades": 0.4}}}], "barriers_of_the_other_hops_that_were_found,_in_r²SCAN_at_the_lower_cutoff_eV": [1.73, 1.83]}], "note_on_the_runs": "A run of rough relaxations has up to four, with the time of all and the steps of the longest.", "run_times": ["rough r²SCAN relaxations of a search, in our DFT code, 24 runs (181 atoms): 148 to 1,779 s each on 4 vCPUs (AMD EPYC, Intel Xeon).", "rough r²SCAN bands, with their saddles and descents, in our DFT code, 52 runs (181 atoms): 317 to 8,758 s each on 4 vCPUs (AMD EPYC, Intel Xeon).", "r²SCAN saddle search and single point, in our DFT code, 2 runs (181 atoms): 198 to 295 s each on 8 vCPUs (AMD EPYC).", "single points in HSE06, DD-PBE0, HISS, with the search for lower states, in our DFT code, 4 runs (181 atoms): 42 to 49 s each on one H100.", "HSE06 saddle search and single point, in our DFT code, 2 runs (181 atoms): 28 to 59 s each on one H100.", "r²SCAN relaxation and single point, in our DFT code, 2 runs (181 atoms): 247 to 278 s each on 8 vCPUs (AMD EPYC).", "HSE06 relaxation and single point, in our DFT code, 2 runs (181 atoms): 26 to 28 s each on one H100.", "the whole cell's rough r²SCAN force constants, by finite differences, in our DFT code, 3 runs (181 atoms): 230 to 254 s each on one H100."]}